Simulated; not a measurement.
{"formula": "Ca9In4", "space_group": "I4/m", "property": "magnetic ground state among collinear orders", "method": {"name": "r²SCAN", "program": "dft", "known_error": "On metals with no moment on V to Ni or in an f shell in our tests, it told rightly whether a magnet has a net moment or is an antiferromagnet in 4 of 7, gave moments to 7 of 18 that have no magnetic order, and made weak magnets' moments several times too large. Its competing phases and elements may have used any of our builds. Put on one zero, their energies agreed within 0.13 meV per atom in nine of ten, but about one magnetic run in fifty ended in another state."}, "notes": ["The moments are spins alone, and a site's is that within a sphere whose radius is about 0.4 of its atom's shortest bond.", "A label such as Ca1 counts that element's sites, in the structure's order.", "The polarisation is averaged over about 0.1 eV."], "caution": "Some of these results are doubtful; see the notes after them.", "values": {"magnetic_order": "ferromagnetic", "kind_of_order_is_decided_in_this_method": false, "net_moment_μB_per_formula_unit": 0.64, "magnetisation_T": 0.017, "site_moments_μB": {"Ca1": 0.05}, "spin_polarisation_at_fermi_level_percent": 11, "list_of_orders": [{"order": "parallel spins", "energy_meV_per_magnetic_atom": -15.9}, {"order": "no moments", "energy_meV_per_magnetic_atom": 0}]}, "structure": {"cell": {"a": 12.628, "c": 5.39}, "sites": [["Ca", "2a", 0, 0, 0], ["Ca", "8h", 0.1133, 0.3834, 0], ["Ca", "8h", 0.3117, 0.6058, 0], ["In", "8h", 0.095, 0.762, 0]], "relaxed_in": "r²SCAN", "starting_structure": "a guess, made by putting other elements into another crystal's structure, and relaxing or resizing it with learned potentials"}, "ground_state": {"method": "r²SCAN", "program": "dft", "energy_above_hull_meV_per_atom": 21}, "notes_on_the_results": {"notes": ["By their coarse meshes of k-points, the list's energies can be several meV off.", "The magnetic order is undecided, since a rougher run with opposed spins, which are slight within the atomic spheres, ended near or below parallel spins and wasn't followed up. The values are for the lowest of the other states. DFT often gives a metal weak moments that the real one lacks, so this one's may not be real.", "No state is clearly lower than this one, of those found from eight collinear starts. The list's distances and energies, per magnetic atom, are from rougher runs with fewer k-points, on the structure relaxed from parallel spins. With the full k-points, and relaxed only where that promised a gain, the best other state lies 14.1 meV per magnetic atom higher. Most of the moment lies outside the spheres of the atoms that count as magnetic, so these energies aren't couplings between those atoms' spins. One rougher run, whose opposed spins are slight within the atomic spheres, ended 0.3 meV per magnetic atom above parallel spins, and isn't counted among the other states. So parallel spins may lead by less or not at all. The atoms that count as magnetic here are 5/9 of the Ca."]}}